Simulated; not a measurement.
{"series": "Adsorption of the compounds MCl3 on amorphous HfO₂ with 6.7 OH per nm²", "what_changes": "the central atom M", "about": "These values are gathered from the members' own records, and the series may have further members that aren't given here. A pair of members is compared in the methods that have both. The methods disagree on it if two put it in opposite orders, each by more than any stated margin, and it's otherwise too close to tell if one is within that margin. Signs are counted likewise. A percentage is null where the mean size is within the margin. Agreement between methods doesn't show that they're right.", "quantities": [{"quantity": "adsorption energy, in eV", "methods_and_checks": ["Plane-wave PAW DFT, with one adsorbate in a periodic slab's cell. A learned potential proposed the poses, r²SCAN+rVV10 relaxed the best, and the other functionals took its lowest structure, which they relaxed again on metals and left as it was elsewhere, so another form may be lower in them. Each value is for the lowest structure found in which the adsorbate stays whole, counted from the clean slab and the free adsorbate, and is negative for binding. A member that reacted in every start, or in effect in its lowest structure, is missing. Reactions weren't searched for and no barrier was calculated, so a member with no remark on a lower product may be only metastable too. Members can also differ in their cell, as each one's coverage shows, and unlike surfaces in their slab's thickness and in how fully they're ended."], "members": [{"member": "BCl3", "note": "0.8 per nm²; B bonded to the surface's O at 1.40 Å, hydrogen-bonded, with 1 O–H bond of the slab opened, reaching below the outermost atoms; its class is unchecked against measurements", "r²SCAN+rVV10": -2.25, "rev-vdW-DF2": -1.99, "RPBE-D3": -1.75, "HSE06-D3": -2.41, "ωB97M-V": -2.25}, {"member": "AlCl3", "note": "0.8 per nm²; Al bonded to the surface's O at 1.75 Å, hydrogen-bonded, with 1 O–H bond of the slab opened, reaching below the outermost atoms; counted from the monomer, though its vapour can be largely dimers; its class is unchecked against measurements", "r²SCAN+rVV10": -2.95, "rev-vdW-DF2": -2.64, "RPBE-D3": -2.47, "HSE06-D3": -3.13, "ωB97M-V": -2.9}, {"member": "PCl3", "note": "0.8 per nm²; Cl partly bonded to the surface's Hf at 3.22 Å, reaching below the outermost atoms; its class is unchecked against measurements", "r²SCAN+rVV10": -0.8, "rev-vdW-DF2": -0.68, "RPBE-D3": -0.72, "HSE06-D3": -0.97, "ωB97M-V": -0.87}, {"member": "GaCl3", "note": "0.8 per nm²; Ga bonded to the surface's O at 1.84 Å, hydrogen-bonded, with 1 O–H bond of the slab opened, reaching below the outermost atoms; counted from the monomer, though its vapour can be largely dimers; its class is unchecked against measurements", "r²SCAN+rVV10": -2.39, "rev-vdW-DF2": -2.05, "RPBE-D3": -1.89, "HSE06-D3": -2.53, "ωB97M-V": -2.32}, {"member": "InCl3", "note": "0.8 per nm²; Cl bonded to the surface's Hf at 2.67 Å, hydrogen-bonded; counted from the monomer, though its vapour can be largely dimers; its class is unchecked against measurements", "r²SCAN+rVV10": -2.44, "rev-vdW-DF2": -1.95, "RPBE-D3": -1.72, "HSE06-D3": -2.48, "ωB97M-V": -2.4}], "agreement": {"margin": 0.05, "all methods": {"on_each_member's_sign": {"agree": 5, "disagree": 0}, "on_each_pair's_order": {"agree": 8, "disagree": 1, "too_close_to_tell": 1}}, "rev-vdW-DF2 against r²SCAN+rVV10": {"on_each_member's_sign": {"agree": 5, "disagree": 0}, "on_each_pair's_order": {"agree": 8, "disagree": 0, "too_close_to_tell": 2}, "mean_difference": 0.304, "mean_absolute_difference_as_percent_of_the_mean_size": 14.0, "mean_absolute_difference_in_changes_between_members_as_percent_of_their_mean_size": 18.3}, "RPBE-D3 against r²SCAN+rVV10": {"on_each_member's_sign": {"agree": 5, "disagree": 0}, "on_each_pair's_order": {"agree": 8, "disagree": 0, "too_close_to_tell": 2}, "mean_difference": 0.456, "mean_absolute_difference_as_percent_of_the_mean_size": 21.1, "mean_absolute_difference_in_changes_between_members_as_percent_of_their_mean_size": 29.0}, "HSE06-D3 against r²SCAN+rVV10": {"on_each_member's_sign": {"agree": 5, "disagree": 0}, "on_each_pair's_order": {"agree": 9, "disagree": 0, "too_close_to_tell": 1}, "mean_difference": -0.138, "mean_absolute_difference_as_percent_of_the_mean_size": 6.4, "mean_absolute_difference_in_changes_between_members_as_percent_of_their_mean_size": 6.9}, "ωB97M-V against r²SCAN+rVV10": {"on_each_member's_sign": {"agree": 5, "disagree": 0}, "on_each_pair's_order": {"agree": 9, "disagree": 0, "too_close_to_tell": 1}, "mean_difference": 0.018, "mean_absolute_difference_as_percent_of_the_mean_size": 2.1, "mean_absolute_difference_in_changes_between_members_as_percent_of_their_mean_size": 7.3}}}]}